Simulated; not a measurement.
{"formula": "Cs2ZnTiSe4", "space_group": "Fddd", "property": "effective masses", "method": {"name": "r²SCAN+rVV10 without spin–orbit coupling or phonons, as the bare bands' conductivity masses, averaged over each edge's carriers at 300 K", "program": "The DFT code and BoltzTraP2 26.3.1", "known_error": "In our tests against HSE06 with spin–orbit coupling, r²SCAN's mean masses were 8% off for the electrons of 12 semiconductors and 13% off for the holes of nine, which were mostly too light."}, "notes": ["A carrier's mass is the harmonic mean over directions.", "The distance to the next band is the least at one k-point, among the states within 0.1 eV of the edge.", "Values are capped at 50 mₑ. A heavier mass is only rough, and the interpolation's noise can make it far too light.", "The remaining notes are on the crystal's structure and ground state.", "The gap in r²SCAN+rVV10 is typically 20 to 30% too narrow, by our tests."], "structure": {"origin_choice": 2, "cell": {"a": 5.928, "b": 14.224, "c": 25.297}, "sites": [["Cs", "16g", 0.125, 0.125, 0.4465], ["Zn", "8a", 0.125, 0.125, 0.125], ["Ti", "8b", 0.125, 0.125, 0.625], ["Se", "32h", 0.1157, 0.2795, 0.9285]], "relaxed_in": "r²SCAN+rVV10", "starting_structure": "a guess, made by putting other elements into another crystal's structure, and relaxing or resizing it with learned potentials"}, "values": {"electron_mass_mₑ": 2.4, "electron_masses_by_direction_mₑ": {"along a": 1.2, "along c": 3.9, "along b": 5.8}, "electron_density_of_states_mass_mₑ": 2.5, "effective_density_of_conduction_states_at_300_K_per_cm3": 1e+20, "conduction_bottom_at": "Γ", "distance_to_the_next_conduction_band_eV": 0.0, "hole_mass_mₑ": 1.7, "hole_masses_by_direction_mₑ": {"along a": 1.0, "along b": 1.3, "along c": "over 50"}, "hole_density_of_states_mass_mₑ": 2.9, "effective_density_of_valence_states_at_300_K_per_cm3": 1.2e+20, "valence_top_at": "Γ", "distance_to_the_next_valence_band_eV": 0.0}, "ground_state": {"method": "r²SCAN+rVV10", "program": "dft", "energy_above_hull_meV_per_atom": 0, "magnetic_order": "none"}, "notes_on_the_results": {"notes": ["Holes, whose edge lies at Γ: 1.00 mₑ along a, 1.34 along b and 74 along c, with a harmonic mean of 1.70. Their density-of-states mass, with all bands and valleys, is 2.88 mₑ. At the edge's own wavevector, the next band lies 0.03 eV lower. Among the states within 0.1 eV of the edge, that vertical distance falls to zero."]}, "run_times": {"this_property": ["r²SCAN+rVV10 single point with band energies, 5 runs (16 atoms, 20 k-points): from 16 s (bands at 37 k-points) to 82 s (bands at 320 k-points) on 16 vCPUs (Intel Xeon), summing to 4.0 min.", "BoltzTraP2, band interpolation and Boltzmann transport (16 atoms, 11 bands, 200 irreducible k-points): 5 s on 4 vCPUs (AMD EPYC).", "Together these used 65 vCPU-minutes."]}}